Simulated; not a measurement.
{"material": "C2/m NbAs₂(20-1) on P-4m2 InGaP₂(100) [zincblende (110)]", "family": "metals on semiconductors and insulators", "design": {"substrate": "InGaP2", "film": "NbAs2", "fit": 1}, "method": "One abrupt interface between two stoichiometric slabs in vacuum, at 0 K, with the film strained to the substrate. Indices are on the axes of each space group's standard setting. Each crystal was relaxed beforehand in r²SCAN+rVV10 in VASP. The learned potential PET-MAD ranked its faces and endings, and with D3 chose the arrangement, and but for magnetic metals and some other magnets set the film's thinning and inner displacements and each slab's far face, which DFT holds as they are. r²SCAN+rVV10 in our DFT code (PAW, 480 eV, dipole correction) relaxed up to 6 Å on each side of the interface, and the same atoms of each slab alone, for up to three pairs of endings. The values are those of the pair with the highest work of separation less the cost of its two cuts, which is the potential's less what the bare slabs gain in DFT. Band edges are those of the unstrained bulk crystals in HSE06, plus any spin–orbit shift from r²SCAN in VASP, lined up by the atoms' potentials in each slab's middle, and followed to the interface along any field there.", "check_against_measurements": {"summary": "The barriers were compared with published measurements on 249 pairs, whatever face was measured and with a pair's two barriers related by its measured gap, and were 0.45 eV off for electrons and 0.53 for holes (root mean square), with the largest misses on wide gaps. Their differences between two substrates under one metal beat predicting none, though for electrons only narrowly without the gaps of over 5 eV, but those between two metals on one substrate didn't: they were 0.44 eV off against 0.38, though 70% of those measured at 0.2 eV or more had the right sign. The works were compared with those of 62 pairs, mostly from liquid drops on ceramics or glass and then raised by 28% (the median by which the solid metals' calculated surface energies exceed their liquids' measured surface tensions), and were 0.76 J/m² too high on average, most of all on nitrides, SiC and diamond, and their differences were worse than predicting none (1.04 against 0.54 J/m²). The dipole is unchecked. Where two metals' barriers were calculated to differ by 0.65 eV or more, the measured difference was typically a third of that, so a ranking of metals is the calculation's, and may not hold in real contacts. The 25 electron barriers that were calculated at 0.6 eV or less, with 1.5 eV or more for holes, were 0.5 eV too low on average. About a fifth of the library was added after this comparison: most of its magnets, ordered alloys and semimetals, every crystal of over 24 atoms, and those with Pr, Nd or a noble gas. Eleven electron barriers with those metals, seven of them Cr's, were then 0.77 eV off, or 0.43 without Cr on BN, which was 2.2 eV too low. Three more were stopped unfinished.", "properties": {"electron barrier": {"bar": "missed, with an error in a change of substrate of 0.63 eV, against a bar of 0.40 and 1.31 for predicting no change", "least_change_taken_as_resolved": "0.65 eV"}, "hole barrier": {"bar": "missed, with an error in a change of substrate of 0.80 eV, against a bar of 0.40 and 1.71 for predicting no change", "least_change_taken_as_resolved": "0.8 eV"}}, "failed": {"a barrier's change between two metals on one substrate": "an error of 0.44 eV, against a bar of 0.40 and 0.38 for predicting no change", "work of separation": "an error in a change of 1.04 J/m², against a bar of 0.45 and 0.54 for predicting no change"}}, "known_limit": "Against measurements of liquid metals on crystals with a gap, this method's works of separation did worse than predicting no change. They are those of ideal, clean faces, and can be many times the measured ones, above all on diamond, SiC and nitrides.", "warnings": ["Under this face, InGaP₂'s ordered cell has planes with unlike shares of In and Ga, where a random alloy's are alike. So its bare levels and the values belong to this ordering and ending, and needn't be the alloy's.", "InGaP₂ is a small ordered cell, which stands for a crystal whose mixed atoms are usually disordered. Its gap and band edges may differ from a random one's by a few tenths of an eV.", "Nothing tests how far the two crystals would react in time, or whether this interface could be grown. Other faces, endings or oxygen contents can give very different values."], "caution": "Some of these results are doubtful; see the notes after them.", "substrate": {"formula": "InGaP2", "space_group": "P-4m2", "lattice_lengths_A": [3.985, 3.985, 5.709], "face": "(100)", "cells_in_the_ending": 1, "outer_planes_before_relaxing": "GaP, InP at 2.0 Å", "on_the_relaxed_bare_face": "each element's outermost atom lies at a depth of 0.0 Å for P, 0.7 Å for Ga and 2.1 Å for In", "hse06_gap_eV": 1.78, "r2scan_rvv10_gap_without_spin_orbit_coupling_eV": 1.39, "spin_orbit_coupling_included": true, "bare_ionisation_energy_eV": 5.76, "bare_electron_affinity_eV": 3.98}, "film": {"formula": "NbAs2", "space_group": "C2/m", "lattice_lengths_A": [9.362, 3.405, 7.82], "face": "(20-1)", "cells_in_the_ending": 1, "outer_planes_before_relaxing": "As₂, Nb at 0.8 Å, Nb at 1.9 Å, As₂ at 2.6 Å", "on_the_relaxed_bare_face": "each element's outermost atom lies at a depth of 0.0 Å for As and 0.8 Å for Nb", "note": "The lattice lengths are the unstrained crystal's, and the bare levels the strained film's.", "bare_work_function_eV": 5.13}, "fit": "5 cells of NbAs₂(20-1) on 5 of InGaP₂(100), with [1-12] along [011], in 113.7 Å² and 210 atoms; the film is strained by −0.1% and −2.5% in the plane and +0.8% along its normal", "values": {"electron_barrier_eV": 0.62, "hole_barrier_eV": 1.16, "work_of_separation_J_per_m2": 1.04, "shortest_distance_across_A": 2.29, "interface_dipole_eV": 0.53}, "standard_errors": {}, "definitions": {"electron_barrier_eV": "The substrate's conduction edge less the Fermi level.", "hole_barrier_eV": "The Fermi level less the substrate's valence edge.", "work_of_separation_J_per_m2": "The energy to part the interface into two relaxed slabs, with the film still strained.", "shortest_distance_across_A": "The shortest distance between an atom of the substrate and one of the film.", "interface_dipole_eV": "How far joining raises the film's levels against the substrate's, from where a common vacuum level puts them."}, "search": ["the learned potential PET-MAD, with D3's dispersion, relaxed 32 placings of 2 pairs of endings, and has a work of separation of 1.23 J/m² for this one", "InGaP₂ ends, before relaxing and in one cell of its face, in GaP, InP at 2.0 Å", "NbAs₂ ends, before relaxing and in one cell of its face, in As₂, Nb at 0.8 Å, Nb at 1.9 Å, As₂ at 2.6 Å", "InGaP₂'s indices are on its ordered cell's axes, and its (100) is the (110) face of its parent zincblende"], "other_endings": ["in the same DFT with InGaP₂ ending in InP, GaP at 2.0 Å, which ranks 0.09 J/m² behind: electron barrier 0.76 eV, hole barrier 1.02 eV, dipole +0.74 eV and work of separation 0.95 J/m², with a bare ionisation energy of 5.41 eV for InGaP₂ and As–P nearest across (its joined cell's furthest atom, of In, moved 0.43 Å)"], "bonding": "shortest distance across 2.29 Å (As–P, the film's atom first); contacts within 1.17 times their covalent radii and 0.7 Å of both atoms' shortest: As–P 2.6 per nm² at 2.29–2.42 Å, As–Ga 4.4 per nm² at 2.42–2.60 Å, Nb–P 1.8 per nm² at 2.67–2.83 Å", "structure": {"cell_A": [[3.985, 5.709, 0.0], [-11.954, 11.418, 0.0], [0.0, 0.0, 50.4]], "symbols": "In P Ga P In P Ga P In P Ga P In P Ga P In P Ga P In P Ga P In P Ga P In P Ga P In P Ga P In P Ga P In P Ga P In P Ga P In P Ga P In P Ga P In P Ga P In P Ga P In P Ga P In P Ga P In P Ga P In P Ga P In P Ga P In P Ga P In P Ga P In P Ga P In P Ga P In P Ga P In P Ga P In P Ga P In P Ga P In P Ga P As As Nb Nb As As As As Nb Nb As As As As Nb Nb As As As As Nb Nb As As As As Nb Nb As As As As Nb Nb As As As As Nb Nb As As As As Nb Nb As As As As Nb Nb As As As As Nb Nb As As As As Nb Nb As As As As Nb Nb As As As As Nb Nb As As As As Nb Nb As As As As Nb Nb As As", "substrate_atoms": 120, "positions_from_the_learned_potential_A": [[-7.98, 11.01, 7.69], [-9.97, 9.66, 7.12], [-5.98, 14.26, 9.23], [-7.97, 12.95, 9.26], [-7.97, 11.41, 11.29], [-9.96, 9.84, 11.26], [-5.98, 14.27, 13.26], [-7.97, 12.97, 13.26], [-7.97, 11.42, 15.25], [-9.96, 9.87, 15.25], [-5.98, 14.27, 17.25], [-7.97, 12.97, 17.25], [-7.97, 11.42, 19.24], [-9.96, 9.87, 19.24], [-5.98, 14.27, 21.23], [-7.97, 12.97, 21.23], [-7.97, 11.42, 23.22], [-9.96, 9.87, 23.22], [-5.91, 14.27, 25.15], [-7.95, 13.04, 25.18], [-7.85, 11.52, 27.16], [-9.88, 10.04, 26.97], [-5.84, 14.62, 28.97], [-7.61, 13.05, 29.2], [-3.99, 5.31, 7.69], [-2.0, 9.66, 7.12], [-1.99, 8.55, 9.23], [-3.98, 7.24, 9.26], [-3.98, 5.7, 11.29], [-1.99, 9.84, 11.26], [-1.99, 8.56, 13.26], [-3.98, 7.26, 13.26], [-3.98, 5.71, 15.25], [-1.99, 9.87, 15.25], [-1.99, 8.56, 17.25], [-3.98, 7.26, 17.25], [-3.98, 5.71, 19.24], [-1.99, 9.87, 19.24], [-1.99, 8.56, 21.23], [-3.98, 7.26, 21.23], [-3.98, 5.71, 23.22], [-1.99, 9.87, 23.22], [-2.04, 8.53, 25.2], [-3.99, 7.18, 25.28], [-4.07, 5.6, 27.31], [-2.11, 9.85, 27.2], [-2.24, 8.41, 29.03], [-4.29, 7.14, 29.28], [-3.99, 11.01, 7.69], [-5.98, 9.66, 7.12], [-5.98, 8.55, 9.23], [-3.98, 12.95, 9.26], [-3.98, 11.41, 11.29], [-5.98, 9.84, 11.26], [-5.98, 8.56, 13.26], [-3.98, 12.97, 13.26], [-3.98, 11.42, 15.25], [-5.98, 9.87, 15.25], [-5.98, 8.56, 17.25], [-3.98, 12.97, 17.25], [-3.98, 11.42, 19.24], [-5.98, 9.87, 19.24], [-5.98, 8.56, 21.23], [-3.98, 12.97, 21.23], [-3.98, 11.42, 23.22], [-5.98, 9.87, 23.22], [-5.94, 8.53, 25.15], [-3.95, 12.96, 25.25], [-4.0, 11.52, 27.36], [-5.94, 9.96, 27.02], [-6.01, 8.64, 28.89], [-4.02, 13.18, 29.34], [-7.98, 16.72, 7.69], [1.99, 3.95, 7.12], [-9.96, 14.26, 9.23], [0.0, 1.53, 9.26], [-7.97, 17.12, 11.29], [1.99, 4.13, 11.26], [1.99, 2.85, 13.26], [-0.0, 1.55, 13.26], [0.0, 0.0, 15.25], [1.99, 4.16, 15.25], [1.99, 2.85, 17.25], [-0.0, 1.55, 17.25], [0.0, 0.0, 19.24], [1.99, 4.16, 19.24], [1.99, 2.85, 21.23], [-0.0, 1.55, 21.23], [0.0, 0.0, 23.22], [1.99, 4.16, 23.22], [1.95, 2.82, 25.19], [-0.05, 1.53, 25.22], [-8.06, 16.95, 27.1], [1.93, 3.98, 27.28], [-9.91, 13.86, 29.12], [-0.05, 1.25, 29.12], [-0.01, 5.31, 7.69], [-2.0, 3.95, 7.12], [-1.99, 2.84, 9.23], [0.0, 7.24, 9.26], [0.0, 5.7, 11.29], [-1.99, 4.13, 11.26], [-1.99, 2.85, 13.26], [-0.0, 7.26, 13.26], [-0.0, 5.71, 15.25], [-1.99, 4.16, 15.25], [-1.99, 2.85, 17.25], [-0.0, 7.26, 17.25], [-0.0, 5.71, 19.24], [-1.99, 4.16, 19.24], [-1.99, 2.85, 21.23], [-0.0, 7.26, 21.23], [-0.0, 5.71, 23.22], [-1.99, 4.16, 23.22], [-2.0, 2.87, 25.19], [0.01, 7.26, 25.27], [0.07, 5.72, 27.31], [-1.95, 4.24, 27.15], [-1.78, 2.9, 29.04], [0.05, 7.54, 29.11], [-2.82, 8.33, 43.28], [-5.49, 6.18, 43.12], [-0.55, 9.53, 42.48], [-4.74, 8.05, 41.36], [-3.81, 5.67, 40.77], [-2.44, 9.33, 40.55], [-1.44, 7.15, 38.66], [-4.06, 5.07, 38.44], [-2.34, 9.54, 37.83], [-3.33, 6.95, 36.71], [-5.61, 5.71, 36.1], [-1.04, 8.22, 35.92], [-3.22, 7.22, 34.04], [-1.84, 10.86, 33.71], [-0.86, 8.45, 33.27], [-4.95, 6.98, 31.96], [-4.06, 4.58, 31.51], [-2.68, 8.32, 31.42], [0.37, 7.19, 43.28], [-2.3, 5.03, 43.12], [-1.35, 2.68, 42.48], [-1.55, 6.91, 41.36], [-0.62, 4.53, 40.77], [0.74, 8.19, 40.55], [1.75, 6.01, 38.66], [-0.87, 3.93, 38.44], [0.85, 8.4, 37.83], [-0.15, 5.81, 36.71], [-2.42, 4.57, 36.1], [2.14, 7.06, 35.88], [-0.0, 6.04, 34.06], [-2.62, 3.97, 33.81], [2.27, 7.34, 33.11], [-1.92, 5.88, 32.21], [-1.07, 3.58, 31.3], [0.28, 6.98, 31.31], [3.56, 6.04, 43.28], [0.89, 3.89, 43.12], [-10.11, 12.96, 42.48], [1.64, 5.77, 41.36], [-9.39, 14.8, 40.77], [-0.05, 1.34, 40.55], [-11.0, 10.58, 38.66], [-9.63, 14.21, 38.44], [0.05, 1.55, 37.83], [3.04, 4.67, 36.71], [0.77, 3.43, 36.1], [-10.61, 11.61, 35.86], [3.15, 4.93, 34.01], [0.52, 2.81, 33.8], [-10.5, 11.86, 33.11], [1.22, 4.73, 32.14], [-9.81, 13.86, 31.53], [3.5, 5.89, 31.22], [-9.19, 10.61, 43.28], [-7.88, 14.17, 43.12], [-6.93, 11.82, 42.48], [-7.13, 16.05, 41.36], [-6.2, 13.66, 40.77], [-8.82, 11.61, 40.55], [-7.81, 9.44, 38.66], [-6.45, 13.07, 38.44], [-8.72, 11.83, 37.83], [-5.72, 14.95, 36.71], [-8.0, 13.71, 36.1], [-7.43, 10.46, 35.86], [-9.6, 9.45, 33.96], [-8.23, 13.07, 33.79], [-7.38, 10.69, 33.09], [-7.54, 14.99, 32.12], [-6.7, 12.59, 31.37], [-9.33, 10.35, 31.07], [-6.0, 9.47, 43.28], [-4.69, 13.03, 43.12], [-3.74, 10.68, 42.48], [-7.92, 9.2, 41.36], [-7.0, 6.81, 40.77], [-5.63, 10.47, 40.55], [-4.62, 8.3, 38.66], [-3.26, 11.92, 38.44], [-5.53, 10.68, 37.83], [-6.52, 8.09, 36.71], [-4.81, 12.56, 36.1], [-4.24, 9.34, 35.89], [-6.4, 8.3, 33.92], [-5.08, 11.96, 33.76], [-4.12, 9.61, 33.17], [-8.29, 8.03, 31.97], [-3.2, 11.45, 31.36], [-5.99, 9.38, 31.24]], "relaxed_positions_A": [[-7.98, 11.01, 7.69], [-9.97, 9.66, 7.12], [-5.98, 14.26, 9.23], [-7.97, 12.95, 9.26], [-7.97, 11.41, 11.29], [-9.96, 9.84, 11.26], [-5.98, 14.27, 13.26], [-7.97, 12.97, 13.26], [-7.97, 11.42, 15.25], [-9.96, 9.87, 15.25], [-5.98, 14.27, 17.25], [-7.97, 12.97, 17.25], [-7.97, 11.42, 19.24], [-9.96, 9.87, 19.24], [-5.98, 14.27, 21.23], [-7.97, 12.97, 21.23], [-7.97, 11.42, 23.22], [-9.96, 9.87, 23.22], [-5.89, 14.27, 25.15], [-7.94, 13.05, 25.19], [-7.83, 11.57, 27.2], [-9.88, 10.1, 26.92], [-5.82, 14.69, 28.92], [-7.58, 13.1, 29.27], [-3.99, 5.31, 7.69], [-2.0, 9.66, 7.12], [-1.99, 8.55, 9.23], [-3.98, 7.24, 9.26], [-3.98, 5.7, 11.29], [-1.99, 9.84, 11.26], [-1.99, 8.56, 13.26], [-3.98, 7.26, 13.26], [-3.98, 5.71, 15.25], [-1.99, 9.87, 15.25], [-1.99, 8.56, 17.25], [-3.98, 7.26, 17.25], [-3.98, 5.71, 19.24], [-1.99, 9.87, 19.24], [-1.99, 8.56, 21.23], [-3.98, 7.26, 21.23], [-3.98, 5.71, 23.22], [-1.99, 9.87, 23.22], [-2.05, 8.53, 25.21], [-4.0, 7.17, 25.28], [-4.08, 5.59, 27.32], [-2.12, 9.83, 27.2], [-2.29, 8.42, 29.06], [-4.34, 7.12, 29.27], [-3.99, 11.01, 7.69], [-5.98, 9.66, 7.12], [-5.98, 8.55, 9.23], [-3.98, 12.95, 9.26], [-3.98, 11.41, 11.29], [-5.98, 9.84, 11.26], [-5.98, 8.56, 13.26], [-3.98, 12.97, 13.26], [-3.98, 11.42, 15.25], [-5.98, 9.87, 15.25], [-5.98, 8.56, 17.25], [-3.98, 12.97, 17.25], [-3.98, 11.42, 19.24], [-5.98, 9.87, 19.24], [-5.98, 8.56, 21.23], [-3.98, 12.97, 21.23], [-3.98, 11.42, 23.22], [-5.98, 9.87, 23.22], [-5.94, 8.54, 25.16], [-3.93, 12.95, 25.28], [-3.97, 11.57, 27.46], [-5.9, 10.02, 27.01], [-6.0, 8.7, 28.88], [-4.04, 13.32, 29.33], [-7.98, 16.72, 7.69], [1.99, 3.95, 7.12], [-9.96, 14.26, 9.23], [0.0, 1.53, 9.26], [-7.97, 17.12, 11.29], [1.99, 4.13, 11.26], [1.99, 2.85, 13.26], [0.0, 1.55, 13.26], [0.0, 0.0, 15.25], [1.99, 4.16, 15.25], [1.99, 2.85, 17.25], [0.0, 1.55, 17.25], [0.0, 0.0, 19.24], [1.99, 4.16, 19.24], [1.99, 2.85, 21.23], [0.0, 1.55, 21.23], [0.0, 0.0, 23.22], [1.99, 4.16, 23.22], [1.95, 2.81, 25.2], [-0.07, 1.53, 25.22], [-8.1, 16.94, 27.07], [1.92, 3.95, 27.29], [-9.94, 13.84, 29.15], [-0.05, 1.19, 29.14], [-0.01, 5.31, 7.69], [-2.0, 3.95, 7.12], [-1.99, 2.84, 9.23], [0.0, 7.24, 9.26], [0.0, 5.7, 11.29], [-1.99, 4.13, 11.26], [-1.99, 2.85, 13.26], [0.0, 7.26, 13.26], [0.0, 5.71, 15.25], [-1.99, 4.16, 15.25], [-1.99, 2.85, 17.25], [0.0, 7.26, 17.25], [0.0, 5.71, 19.24], [-1.99, 4.16, 19.24], [-1.99, 2.85, 21.23], [0.0, 7.26, 21.23], [0.0, 5.71, 23.22], [-1.99, 4.16, 23.22], [-2.02, 2.87, 25.2], [-0.0, 7.24, 25.28], [0.07, 5.71, 27.33], [-1.95, 4.22, 27.16], [-1.78, 2.85, 29.05], [0.05, 7.52, 29.14], [-2.8, 8.25, 43.31], [-5.47, 6.09, 43.14], [-0.53, 9.45, 42.51], [-4.72, 7.97, 41.39], [-3.79, 5.59, 40.8], [-2.43, 9.25, 40.58], [-1.42, 7.07, 38.69], [-4.04, 4.99, 38.47], [-2.32, 9.46, 37.86], [-3.31, 6.87, 36.74], [-5.59, 5.63, 36.13], [-1.02, 8.14, 35.95], [-3.22, 7.1, 34.05], [-1.83, 10.77, 33.73], [-0.88, 8.37, 33.29], [-5.0, 6.9, 32.0], [-4.09, 4.5, 31.4], [-2.69, 8.22, 31.44], [0.39, 7.1, 43.31], [-2.28, 4.95, 43.14], [-1.33, 2.6, 42.51], [-1.53, 6.83, 41.39], [-0.6, 4.44, 40.8], [0.76, 8.11, 40.58], [1.77, 5.93, 38.69], [-0.85, 3.85, 38.47], [0.86, 8.32, 37.86], [-0.13, 5.73, 36.74], [-2.4, 4.49, 36.13], [2.17, 6.99, 35.91], [-0.0, 5.95, 34.04], [-2.67, 3.9, 33.82], [2.26, 7.26, 33.13], [-1.94, 5.78, 32.18], [-1.07, 3.49, 31.34], [0.26, 6.9, 31.34], [3.58, 5.96, 43.31], [0.91, 3.81, 43.14], [-10.1, 12.88, 42.51], [1.66, 5.69, 41.39], [-9.37, 14.72, 40.8], [-0.04, 1.26, 40.58], [-10.98, 10.5, 38.69], [-9.62, 14.13, 38.47], [0.07, 1.47, 37.86], [3.06, 4.59, 36.74], [0.79, 3.35, 36.13], [-10.59, 11.54, 35.9], [3.16, 4.84, 33.99], [0.54, 2.73, 33.81], [-10.5, 11.77, 33.14], [1.25, 4.63, 32.12], [-9.79, 13.78, 31.58], [3.54, 5.85, 31.23], [-9.17, 10.53, 43.31], [-7.86, 14.09, 43.14], [-6.91, 11.74, 42.51], [-7.11, 15.96, 41.39], [-6.18, 13.58, 40.8], [-8.8, 11.53, 40.58], [-7.79, 9.36, 38.69], [-6.43, 12.99, 38.47], [-8.7, 11.74, 37.86], [-5.7, 14.86, 36.74], [-7.98, 13.62, 36.13], [-7.41, 10.4, 35.89], [-9.59, 9.35, 33.97], [-8.2, 12.98, 33.78], [-7.35, 10.58, 33.1], [-7.47, 14.9, 32.08], [-6.62, 12.5, 31.4], [-9.27, 10.34, 31.08], [-5.98, 9.39, 43.31], [-4.67, 12.94, 43.14], [-3.72, 10.59, 42.51], [-7.9, 9.11, 41.39], [-6.98, 6.73, 40.8], [-5.61, 10.39, 40.58], [-4.61, 8.22, 38.69], [-3.24, 11.84, 38.47], [-5.51, 10.6, 37.86], [-6.5, 8.01, 36.74], [-4.79, 12.48, 36.13], [-4.22, 9.27, 35.93], [-6.41, 8.19, 33.97], [-5.02, 11.84, 33.75], [-4.09, 9.51, 33.23], [-8.25, 7.92, 31.97], [-3.24, 11.25, 31.29], [-5.95, 9.3, 31.27]], "largest_force_eV_per_A": 0.022}, "notes_on_the_results": {"warnings": ["NbAs₂ has few states at its Fermi level, which its faces, strain or doping can therefore move, and it's calculated without spin–orbit coupling."]}, "run_times": ["structure search with the learned potential PET-MAD and D3 (210 atoms): 410 s on 16 vCPUs (AMD EPYC).", "r²SCAN+rVV10 potentials and edges of a bulk crystal in our DFT code (4 atoms): 5 s on 16 vCPUs (AMD EPYC).", "HSE06 band edges of a bulk crystal in our DFT code (4 atoms): 8 s on 16 vCPUs (AMD EPYC).", "r²SCAN+rVV10 relaxation of a slab in our DFT code, 5 runs (90 to 210 atoms): 127 to 3,769 s each on 16 vCPUs (Intel Xeon).", "r²SCAN+rVV10 single point of a slab in our DFT code, 2 runs (210 atoms): 276 to 303 s each on 60 vCPUs (Intel Xeon).", "r²SCAN+rVV10 single point of a slab in our DFT code, 3 runs (90 to 120 atoms): 182 to 271 s each on 16 vCPUs (Intel Xeon)."]}